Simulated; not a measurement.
{"title": "Ordered monolayers of R–COOH (R = benzyl) on bare Ta(110)", "method": "Plane-wave PAW DFT in VASP 6.6.1, at 0 K with no vibrations. rev-vdW-DF2 relaxed the structures, and r²SCAN+rVV10, optB88-vdW and BEEF-vdW are single points on those. The three vdW-DFs use VASP's recommended PAW datasets at 500 eV, and r²SCAN+rVV10 harder ones at 600 eV. The single points have real-space projectors, a dipole correction and on a metal a finer mesh of k-points than the relaxations. Smearing is Gaussian, of 0.15 eV on a metal and otherwise 0.03, and energies are extrapolated to none. At each density, rigid molecules with extended chains were packed from random starts, the learned potential PET-MAD-S with D3 relaxed and varied the best of those, and DFT relaxed the lowest few. The free molecule is the lowest of up to four conformers, with its chain extended. A second search on the potential began from the lowest arrangements of the heads and their protons that it had found with ethyl tails. A further search started with a ring lying flat on the face, and kept only layers whose every molecule is bound to it.", "known_errors": "This kind of calculation missed our marks against measured monolayers, each of which was compared at its measured density, or else at the one with the lowest energy per molecule. For 33 layers the change of work function was off by 0.5 to 0.6 eV (69 to 87%, by the functional), mostly too negative, which is about as poor as guessing one value. Only 8 of those were measured from a clean face, and there rev-vdW-DF2 was off by 0.4 eV (56%). The tilts of 22 were off by 23° (109%), mostly too large. The thicknesses of 13 were off by 18%, and the densities of 18 by 19%, both mostly too small. The energies are unchecked. A second, harder search of 55 random layers found a packing over 0.1 eV lower for 3 of them, by up to 0.3 eV (16%). It moved their changes of work function, which depend strongly on the packing, by about 0.14 eV (12%) on average, and by up to 1.6 eV. Finer k-points moved 16 layers' energies by at most 0.02 eV (0.3% on average). The layer is a perfect crystal with at most three molecules in its cell, on a flat face. So small a cell can space the heads unevenly, which overstates a layer's crowding. A real layer has disordered chains, domains and pinholes, and may rebuild the face, as thiolates do on Cu, Ag and Au by binding adatoms. The search started from the stated form of the head, with acidic protons free to move, so another form may be lower. No barrier to forming the layer, or to its falling apart, was calculated. The energies leave out the entropy that a gas loses on binding, and any solvent, so they don't by themselves say which density forms. ", "face": {"name": "bare Ta(110)", "made": "The slab was cut from the bulk crystal, with 4 atomic layers. The lowest 2 are held at the bulk's places. It keeps the lattice constants of r²SCAN+rVV10, and was relaxed again in each layer's own cell."}, "molecule": {"formula": "C₈H₈O₂", "smiles": "OC(=O)Cc1ccccc1", "R": "benzyl"}, "equation": "R–COOH → RCOO* + ½ H₂", "notation": "* marks what is on the face, and a negative energy is downhill from the clean face and the gas. A tilt is from the face's normal, and the thickness runs from the clean face's highest atom to each molecule's highest, both other than H, and is averaged over the cell's molecules. The change of work function is that of the vacuum level over the face, against that under the slab.", "layers": [{"molecules_per_nm²": 5.21, "area_per_molecule_Å²": 19.2, "molecules_in_the_cell": 2, "k_points": "5×9", "energy_of_the_equation_per_molecule_eV": {"rev-vdW-DF2": -3.22, "r²SCAN+rVV10": -3.62, "optB88-vdW": -3.38, "BEEF-vdW": -2.38}, "energy_per_area_in_rev-vdW-DF2_eV_per_nm²": -16.8, "change_of_work_function_eV": {"rev-vdW-DF2": -1.13, "r²SCAN+rVV10": -1.26, "optB88-vdW": -1.04, "BEEF-vdW": -1.02}, "work_function_of_the_clean_slab_eV": {"rev-vdW-DF2": 5.0, "r²SCAN+rVV10": 5.0, "optB88-vdW": 4.99, "BEEF-vdW": 5.01}, "tilt_of_each_tail_degrees": [18, 33], "thickness_Å": 7.1, "each_molecule's_bonds_to_the_face_Å": ["O–Ta 2.12, O–Ta 2.16, O–Ta 2.23, O–Ta 2.25, C–Ta 2.32, C–Ta 2.51, C–Ta 2.99", "O–Ta 2.12, O–Ta 2.18, O–Ta 2.19, O–Ta 2.20, O–Ta 2.23, C–Ta 2.36, C–Ta 2.40, C–Ta 2.67, O–Ta 2.85"], "packings_relaxed_with_the_potential": 236, "DFT's_other_packings_above_it_eV_per_molecule": [0.15, 0.32], "notes_on_the_results": {"doubts": ["A carboxylate has bent over, and binds through its carbon too, with two single C–O bonds. Its dipole is unlike the upright form's."]}}, {"molecules_per_nm²": 4.35, "area_per_molecule_Å²": 23.0, "molecules_in_the_cell": 2, "k_points": "4×9", "energy_of_the_equation_per_molecule_eV": {"rev-vdW-DF2": -3.63, "r²SCAN+rVV10": -4.07, "optB88-vdW": -3.79, "BEEF-vdW": -2.98}, "energy_per_area_in_rev-vdW-DF2_eV_per_nm²": -15.8, "change_of_work_function_eV": {"rev-vdW-DF2": -1.4, "r²SCAN+rVV10": -1.57, "optB88-vdW": -1.32, "BEEF-vdW": -1.3}, "work_function_of_the_clean_slab_eV": {"rev-vdW-DF2": 4.98, "r²SCAN+rVV10": 5.0, "optB88-vdW": 4.99, "BEEF-vdW": 5.0}, "tilt_of_each_tail_degrees": [34, 33], "thickness_Å": 6.8, "each_molecule's_bonds_to_the_face_Å": ["O–Ta 2.14, O–Ta 2.19, O–Ta 2.21, O–Ta 2.22, O–Ta 2.31, C–Ta 2.36, C–Ta 2.39, C–Ta 2.72", "O–Ta 2.14, O–Ta 2.17, O–Ta 2.20, O–Ta 2.25, O–Ta 2.28, C–Ta 2.34, C–Ta 2.41, C–Ta 2.71"], "packings_relaxed_with_the_potential": 238, "notes_on_the_results": {"doubts": ["A carboxylate has bent over, and binds through its carbon too, with two single C–O bonds. Its dipole is unlike the upright form's."]}}, {"molecules_per_nm²": 3.72, "area_per_molecule_Å²": 26.8, "molecules_in_the_cell": 2, "k_points": "4×8", "energy_of_the_equation_per_molecule_eV": {"rev-vdW-DF2": -3.87, "r²SCAN+rVV10": -4.3, "optB88-vdW": -4.03, "BEEF-vdW": -3.29}, "energy_per_area_in_rev-vdW-DF2_eV_per_nm²": -14.4, "change_of_work_function_eV": {"rev-vdW-DF2": -1.13, "r²SCAN+rVV10": -1.27, "optB88-vdW": -1.07, "BEEF-vdW": -1.03}, "work_function_of_the_clean_slab_eV": {"rev-vdW-DF2": 4.99, "r²SCAN+rVV10": 5.01, "optB88-vdW": 4.99, "BEEF-vdW": 5.01}, "tilt_of_each_tail_degrees": [43, 37], "thickness_Å": 6.5, "each_molecule's_bonds_to_the_face_Å": ["O–Ta 2.10, O–Ta 2.17, O–Ta 2.22, O–Ta 2.23, O–Ta 2.29, C–Ta 2.31, C–Ta 2.43, C–Ta 2.72", "O–Ta 2.13, O–Ta 2.13, O–Ta 2.15, O–Ta 2.19, C–Ta 2.32, C–Ta 2.47, C–Ta 2.93"], "packings_relaxed_with_the_potential": 238, "DFT's_other_packings_above_it_eV_per_molecule": [0.15, 0.18, 0.3], "notes_on_the_results": {"doubts": ["A carboxylate has bent over, and binds through its carbon too, with two single C–O bonds. Its dipole is unlike the upright form's."]}}], "between_the_densities": {"molecules_per_nm²_with_the_lowest_energy_per_molecule": {"rev-vdW-DF2": 3.72, "r²SCAN+rVV10": 3.72, "optB88-vdW": 3.72, "BEEF-vdW": 3.72}, "one_density_is_within_0.05_eV_of_the_lowest_in_every_method": true, "energy_of_each_added_molecule_eV": {"from 3.72 to 4.35 per nm²": {"rev-vdW-DF2": -2.2, "r²SCAN+rVV10": -2.7, "optB88-vdW": -2.3, "BEEF-vdW": -1.1}, "from 4.35 to 5.21 per nm²": {"rev-vdW-DF2": -1.1, "r²SCAN+rVV10": -1.4, "optB88-vdW": -1.3, "BEEF-vdW": 0.6}}, "note": "An added molecule's energy is a small difference between two layers, which magnifies their errors several times."}, "structure_of_one_layer": {"molecules_per_nm²": 4.35, "cell_Å": [[5.705, 8.068, 0.0], [-3.803, 2.689, 0.0], [0.0, 0.0, 36.0]], "atoms_Å": ["Ta 0.95 1.34 1.00 held", "Ta 1.90 2.69 3.33 held", "Ta 2.86 4.02 5.66", "Ta 3.83 5.46 7.96", "Ta 0.00 4.03 1.00 held", "Ta 0.95 5.38 3.33 held", "Ta 1.92 6.72 5.61", "Ta 2.85 8.04 7.95", "Ta 2.85 4.03 1.00 held", "Ta 3.80 5.38 3.33 held", "Ta 4.76 6.73 5.66", "Ta 0.05 0.05 7.92", "Ta 1.90 6.72 1.00 held", "Ta 2.85 8.07 3.33 held", "Ta -1.89 1.33 5.66", "Ta -0.92 2.76 7.96", "Ta 4.75 6.72 1.00 held", "Ta 0.00 0.00 3.33 held", "Ta 0.97 1.34 5.61", "Ta 1.91 2.65 7.95", "Ta -1.90 1.34 1.00 held", "Ta -0.95 2.69 3.33 held", "Ta 0.01 4.04 5.66", "Ta 1.00 5.42 7.92", "O 5.30 6.36 9.35", "C 4.05 6.99 9.73", "O 4.26 8.38 9.53", "C 3.54 6.60 11.10", "C 4.32 7.05 12.31", "C 3.62 7.24 13.52", "C 4.29 7.61 14.69", "C 5.67 7.81 14.67", "C 6.37 7.64 13.48", "C 5.71 7.25 12.31", "H 3.47 5.49 11.09", "H 2.50 6.96 11.17", "H 2.54 7.10 13.52", "H 3.72 7.76 15.61", "H 6.20 8.11 15.58", "H 7.45 7.78 13.47", "H 6.28 7.09 11.39", "O 0.60 3.68 9.34", "C -0.67 4.28 9.72", "O -0.49 5.67 9.52", "C -1.15 3.85 11.09", "C -0.36 4.31 12.30", "C -0.31 5.66 12.65", "C 0.28 6.07 13.84", "C 0.84 5.12 14.71", "C 0.81 3.76 14.36", "C 0.22 3.37 13.16", "H -1.21 2.75 11.08", "H -2.19 4.21 11.17", "H -0.81 6.40 12.01", "H 0.28 7.13 14.11", "H 1.30 5.43 15.65", "H 1.25 3.01 15.02", "H 0.19 2.30 12.90"]}, "run_times": ["rev-vdW-DF2 relaxation of a molecule in VASP, with the learned potential PET-MAD-S choosing the steps, 2 runs (18 atoms): 328 to 359 s each on 32 vCPUs (AMD EPYC).", "single points of a molecule in VASP, in rev-vdW-DF2, optB88-vdW, BEEF-vdW (18 atoms): 261 s on 32 vCPUs (Intel Xeon).", "single points of a molecule in VASP, in r²SCAN+rVV10 (18 atoms): 386 s on 32 vCPUs (AMD EPYC).", "rev-vdW-DF2 relaxation of a molecule in VASP, with the learned potential PET-MAD-S choosing the steps (2 atoms): 160 s on 8 vCPUs (AMD EPYC).", "single points of a molecule in VASP, in rev-vdW-DF2, optB88-vdW, BEEF-vdW (2 atoms): 206 s on 8 vCPUs (AMD EPYC).", "single points of a molecule in VASP, in r²SCAN+rVV10 (2 atoms): 183 s on 8 vCPUs (AMD EPYC).", "search over packings with the learned potential PET-MAD-S and D3, 21 runs (40 to 62 atoms): 193 to 728 s each on 32 vCPUs (AMD EPYC, Intel Xeon).", "rev-vdW-DF2 relaxation in VASP, with the learned potential PET-MAD-S choosing the steps, 13 runs (54 to 62 atoms): 782 to 4,241 s each on 32 vCPUs (AMD EPYC, Intel Xeon).", "rev-vdW-DF2 relaxation in VASP, with the learned potential PET-MAD-S choosing the steps, 10 runs (20 to 28 atoms): 721 to 1,677 s each on 16 vCPUs (AMD EPYC, Intel Xeon).", "single points in VASP, in rev-vdW-DF2, optB88-vdW, BEEF-vdW, 4 runs (54 to 62 atoms): 2,110 to 3,204 s each on 32 vCPUs (AMD EPYC).", "single points in VASP, in r²SCAN+rVV10, 6 runs (20 to 62 atoms): 2,761 to 4,912 s each on 32 vCPUs (AMD EPYC, Intel Xeon).", "single points in VASP, in rev-vdW-DF2, with spin, 3 runs (54 to 62 atoms): 875 to 961 s each on 32 vCPUs (AMD EPYC, Intel Xeon).", "single points in VASP, in rev-vdW-DF2, optB88-vdW, BEEF-vdW, 4 runs (20 to 28 atoms): 2,378 to 4,315 s each on 16 vCPUs (AMD EPYC)."]}